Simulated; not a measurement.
{"film": "amorphous Ga–Sn–Zn oxide (Ga:Sn:Zn = 1:2:4)", "defect": "an oxygen vacancy", "series": "Oxygen vacancies in amorphous Ga–Sn–Zn oxide (Ga:Sn:Zn = 1:2:4), from site to site", "method": "Plane-wave PAW DFT in our DFT code, at the one k-point (¼, ¼, ¼) and at the film's own fixed lattice. r²SCAN found the structures, with the middle of a smooth cutoff at 330 eV in the searches and then at 540 eV. HSE06, DD-PBE0 and HISS are single points at those structures, at 510 eV. DD-PBE0 has 1/ε∞ = 0.275 of exact exchange, by the film's calculated ε∞, and HISS is a double range-separated hybrid. An even number of electrons was relaxed without spin, and then tested for a lower magnetic state in r²SCAN, but in the hybrids only at saddles with a narrow gap. \"HSE06, relaxed\" is no single point, but has each structure converged again in HSE06. At each charge DFT relaxed starting structures about the site, and for a full shell that stayed there a learned potential proposed more. The lowest form at the site was taken, which needn't be the lowest in the cell. Where hops were searched, it then settled, step by step, into any lower minimum that it reaches with its electrons kept, either over less than 0.2 eV or, if that minimum is no hop away, by a way no higher than its lowest hop. Values are for the settled form unless they say otherwise. A vacancy lies at that O site of the perfect film which is left over when all O are matched to those by the least movement, so it can move while trapped electrons stay on some of the same metals. An ionised one often settles at another site, and its main level then includes that move. Annealing, which wasn't done, would let an ionised one find lower sites and the glass close up further about it, and so raise its levels. Where no other start held two electrons, some moved metals or an O by 1 to 3 Å to make room for them, and how fast such a form arises is unknown. A hop moves an O or H by over 1.5 Å to another site, or changes what an H is bonded to. It keeps any trapped electrons at every minimum and saddle on its way, and in r²SCAN has a barrier back of at least 0.15 eV. Its barrier is r²SCAN's highest saddle over the start, with no zero-point energy or correction for images. Where it has several, those within 0.1 eV of that one were tested too, and some lower ones, as where its prefactor is large. Its rate adds the waiting time over any of them that lengthens the wait by a quarter or more in some method. An untested one may still be the slowest. A rate is along that one way, and counts no time in any minimum but the start. A hop's end may fall further. A single hop may be undone, so these aren't the activation energies of diffusion. Climbing-image nudged elastic bands (NEBs) ran towards the likeliest neighbouring minima. A saddle was sought at each hump, and any that converged was relaxed down both sides, until saddles, or NEBs with no hump, joined the two ends, or a few rounds had run. The lowest hops found are given, with each sort of end in turn. Rates are from harmonic transition-state theory with quantum modes and no thermal expansion, times Skodje and Truhlar's tunnelling factor for a parabolic barrier. A prefactor is one saddle's rate divided by exp(−barrier/kT), so it includes the zero-point energy, which the barrier leaves out. Every method's rate has r²SCAN's prefactor, in which any other mode within 15 cm⁻¹ of zero counts as 15. The modes are the whole cell's, at the lower cutoff. Structures and charges are r²SCAN's. A metal counts as bonded to O and to H within 2.35 and 2.2 Å for Ga, 2.6 and 2.35 Å for Sn and 2.5 and 2.25 Å for Zn. A bond to O is broken or made if it passes that by 0.15 Å on both sides. Coordinates are in Å from the O, the vacant site, the H or the middle of two H.", "film's_making": "The film is modelled by 6 cubic and periodic cells of 165 atoms, with no surface and no hydrogen of their own. They're fully oxidised (Ga at +3, Sn at +4, Zn at +2), so no cation dopes them, and they have no carriers. A learned potential cooled each from a melt, at 30 K/ps from 1,900 to 700 K, at no pressure. Its cations began mixed at random, and cells so small can't show whether they would separate. r²SCAN relaxed the cells to zero pressure, though a cube keeps a shear stress, mostly of 1 to 2 GPa, and aged them: it put a vacancy (neutral, and +2) or a proton at each O, or a hydride beside each metal atom, relaxed, undid that and relaxed again, and kept forms that were over 0.04 eV lower with no O–O or metal–metal bond. A wider search can still find lower ones. A sputtered or ALD film isn't made so, and its structure may differ.", "known_errors": "A random sample of defects was repeated, across some tens of amorphous oxides of In or Sn with various other cations. At the same structures, 55 r²SCAN barriers differed in VASP by 0.04 eV (root mean square; 5% of their mean). Against the RPA at the same structures, 227 barriers differed by 14% of their mean in r²SCAN, 8% in HSE06, 7% in DD-PBE0 and 18% in HISS (root mean squares). On average r²SCAN's were 7% lower, and HISS's 7% higher. The following tests are of the same methods in amorphous In–Ga–Zn oxides, and not in this film. At 34 sites r²SCAN's search was repeated with twice the effort and another seed. Of their 50 lowest barriers, 37 stayed within 0.05 eV. The rest moved by a median of 24%, and three several-fold, mostly as the defect began in another form. At the full cutoff and with opposite finite differences, 12 hops' r²SCAN prefactors moved by 0.08 of a decade (root mean square; 20%), but the harmonic approximation itself wasn't tested. Converged again in cells eight times as large, in r²SCAN at the lower cutoff, 61 barriers moved by 0.10 eV (root mean square; 12% of their mean), and most where the defect rearranges the film widely. Nine more had saddles whose filled level lay over r²SCAN's conduction edge or within 0.3 eV of it, and at least four of those ionised. Even with their electrons kept at the defect, the nine fell by 25% on average (17% in HSE06 at those structures), and two by over 75%. ", "lab_check": "Nothing that this method gives for defects in this film has been checked against measurements. Against six measured amorphous oxides with Sn or Mg, HSE06's gaps were on average 31% too narrow, and HISS's and DD-PBE0's 12 and 15% off (root mean squares). What follows is of the same method in oxides of In, Ga and Zn alone. We found no measured barrier or rate that is known to be this defect's, so these values are unchecked. Models of films' anneals and transistors' drift that were built on like calculations have missed their tests against measurements.", "cell": {"atoms": "Ga10 Sn20 Zn40 O95", "side_Å": 12.75, "film's_density_g/cm³": 5.86}, "site": "cell 5, site 131 (GaSnZn2), an O that was chosen at random, apart from its cell's others", "charges": [{"charge": "+2", "start": {"vacant_O_site_in_the_perfect_film": {"its_metals_(and_how_many_O_each_has)": "Zn at 2.00 Å (4 O), Sn at 2.07 Å (5 O), Zn at 2.07 Å (4 O), Ga at 2.21 Å (5 O)", "Bader_charge_e": -1.31, "electron's_potential_energy_over_the_mean_at_O_eV": 0.15}}, "search": "11 relaxations at neighbouring places, 23 NEBs and 19 saddles", "hops": [{"hop": "the vacancy moves", "saddles_on_the_way": 2, "film's_change": {"furthest_move": "O by 2.40 Å", "move_over_0.5_Å": "3 O, 1 Sn and 1 Ga", "bonds_broken": "1 Ga–O, 2 Sn–O and 2 Zn–O", "bonds_made": "2 Ga–O, 1 Sn–O and 2 Zn–O"}, "saddle": {"its_unstable_mode_moves_most": "O", "moving_O's_metals": "Zn at 1.97 Å (5 O), Sn at 1.99 Å (5 O)", "atoms_within_3.5_Å_of_the_moving_O_xyz": "O 0.00 0.00 0.00; Zn -0.47 -0.80 -1.73; Sn 0.20 0.49 1.91; Ga -2.35 0.54 0.29; O -1.41 1.71 1.38; O -2.17 0.29 -1.55; O 1.99 -0.47 1.89; O 0.96 -2.15 -1.74; Zn 3.04 0.59 0.62; O -2.72 -0.90 1.35; Zn 0.50 3.11 0.43; O 0.05 2.82 -1.51; O 1.27 2.18 2.08; O -0.14 0.70 -3.33; Sn 1.41 1.71 -2.60", "imaginary_wavenumber_cm⁻¹": 124}, "end": {"metals_about_the_emptied_site": "SnZn2"}, "end_over_the_start_eV": {"r²SCAN": 0.78, "HSE06": 0.76, "DD-PBE0": 0.77, "HISS": 0.71, "HSE06, relaxed": 0.75}, "barrier_eV": {"r²SCAN": 0.98, "HSE06": 0.96, "DD-PBE0": 0.95, "HISS": 0.86, "HSE06, relaxed": 0.95}, "barrier's_range_across_methods": {"eV": 0.12, "percent_of_their_mean": 13}, "zero-point_change_eV": -0.01, "rates": {"100 °C": {"prefactor_THz": 100.0, "log10_of_the_rate_per_second": {"r²SCAN": 0.7, "HSE06": 1.1, "DD-PBE0": 1.1, "HISS": 2.4, "HSE06, relaxed": 1.2}, "range_in_decades": 1.7}, "250 °C": {"prefactor_THz": 110.0, "log10_of_the_rate_per_second": {"r²SCAN": 4.6, "HSE06": 4.8, "DD-PBE0": 4.9, "HISS": 5.8, "HSE06, relaxed": 4.9}, "range_in_decades": 1.2}, "400 °C": {"prefactor_THz": 120.0, "log10_of_the_rate_per_second": {"r²SCAN": 6.7, "HSE06": 6.9, "DD-PBE0": 6.9, "HISS": 7.6, "HSE06, relaxed": 7.0}, "range_in_decades": 0.9}}}, {"hop": "the vacancy moves", "saddles_on_the_way": 2, "film's_change": {"furthest_move": "O by 2.78 Å", "move_over_0.5_Å": "4 O, 1 Sn and 1 Zn", "bonds_broken": "3 Sn–O and 3 Zn–O", "bonds_made": "1 Ga–O, 1 Sn–O and 2 Zn–O"}, "saddle": {"its_unstable_mode_moves_most": "O", "moving_O's_metals": "Zn at 1.92 Å (5 O), Sn at 1.97 Å (5 O)", "atoms_within_3.5_Å_of_the_moving_O_xyz": "O 0.00 0.00 0.00; Zn -0.76 -0.40 -1.72; Sn -0.04 0.80 1.80; O 0.65 -1.80 -1.76; O 1.78 -0.05 2.14; O -1.65 2.03 1.27; O -2.43 0.72 -1.45; Ga -2.82 0.95 0.35; Zn 2.46 -1.06 -1.41; Zn 2.66 1.21 0.80; O 1.18 2.35 1.52; Sn 0.79 -3.16 -0.09; O -3.10 -0.51 1.37", "imaginary_wavenumber_cm⁻¹": 78}, "end": {"metals_about_the_emptied_site": "Sn2Zn"}, "end_over_the_start_eV": {"r²SCAN": 0.42, "HSE06": 0.38, "DD-PBE0": 0.36, "HISS": 0.29, "HSE06, relaxed": 0.36}, "barrier_eV": {"r²SCAN": 1.03, "HSE06": 0.99, "DD-PBE0": 0.97, "HISS": 0.85, "HSE06, relaxed": 0.98}, "barrier's_range_across_methods": {"eV": 0.18, "percent_of_their_mean": 19}, "zero-point_change_eV": 0.02, "rates": {"100 °C": {"prefactor_THz": 24.0, "log10_of_the_rate_per_second": {"r²SCAN": -0.6, "HSE06": 0.0, "DD-PBE0": 0.3, "HISS": 1.9, "HSE06, relaxed": 0.1}, "range_in_decades": 2.5}, "250 °C": {"prefactor_THz": 31.0, "log10_of_the_rate_per_second": {"r²SCAN": 3.5, "HSE06": 4.0, "DD-PBE0": 4.1, "HISS": 5.3, "HSE06, relaxed": 4.0}, "range_in_decades": 1.8}, "400 °C": {"prefactor_THz": 34.0, "log10_of_the_rate_per_second": {"r²SCAN": 5.8, "HSE06": 6.1, "DD-PBE0": 6.3, "HISS": 7.2, "HSE06, relaxed": 6.2}, "range_in_decades": 1.4}}}, {"hop": "the vacancy moves", "saddles_on_the_way": 1, "film's_change": {"furthest_move": "O by 2.87 Å", "move_over_0.5_Å": "3 O, 1 Sn and 4 Zn", "bonds_broken": "1 Sn–O and 5 Zn–O", "bonds_made": "1 Ga–O, 1 Sn–O and 5 Zn–O"}, "saddle": {"its_unstable_mode_moves_most": "Zn", "moving_O's_metals": "Sn at 1.94 Å (5 O), Zn at 1.97 Å (4 O), Zn at 2.44 Å (5 O)", "atoms_within_3.5_Å_of_the_moving_O_xyz": "O 0.00 0.00 0.00; Sn 1.18 1.48 -0.43; Zn -1.55 -0.01 1.21; Zn -0.37 -2.41 -0.18; O -2.63 0.67 -0.28; O -1.25 -1.96 1.48; Ga -1.73 1.61 -1.54; O -0.49 2.69 -0.73; O 1.62 -2.44 0.05; O 2.91 0.51 -0.06; O 1.88 1.43 -2.44; O 0.06 -2.73 -2.11; Sn 3.14 -1.24 0.80", "imaginary_wavenumber_cm⁻¹": 40}, "end": {"metals_about_the_emptied_site": "SnZn2"}, "end_over_the_start_eV": {"r²SCAN": 1.01, "HSE06": 1.11, "DD-PBE0": 1.1, "HISS": 1.09, "HSE06, relaxed": 1.1}, "barrier_eV": {"r²SCAN": 1.17, "HSE06": 1.29, "DD-PBE0": 1.3, "HISS": 1.33, "HSE06, relaxed": 1.28}, "barrier's_range_across_methods": {"eV": 0.17, "percent_of_their_mean": 13}, "zero-point_change_eV": -0.04, "rates": {"100 °C": {"prefactor_THz": 330.0, "log10_of_the_rate_per_second": {"r²SCAN": -1.3, "HSE06": -2.9, "DD-PBE0": -3.0, "HISS": -3.5, "HSE06, relaxed": -2.8}, "range_in_decades": 2.2}, "250 °C": {"prefactor_THz": 320.0, "log10_of_the_rate_per_second": {"r²SCAN": 3.3, "HSE06": 2.1, "DD-PBE0": 2.0, "HISS": 1.7, "HSE06, relaxed": 2.2}, "range_in_decades": 1.6}, "400 °C": {"prefactor_THz": 320.0, "log10_of_the_rate_per_second": {"r²SCAN": 5.8, "HSE06": 4.8, "DD-PBE0": 4.8, "HISS": 4.5, "HSE06, relaxed": 4.9}, "range_in_decades": 1.2}}}]}, {"charge": "0", "start": {"vacant_O_site_in_the_perfect_film": {"its_metals_(and_how_many_O_each_has)": "Zn at 2.00 Å (4 O), Sn at 2.07 Å (5 O), Zn at 2.07 Å (4 O), Ga at 2.21 Å (5 O)", "Bader_charge_e": -1.31, "electron's_potential_energy_over_the_mean_at_O_eV": 0.15}, "trapped_electrons": {"of_the_highest_filled_level": "Sn with 4 O has 21% (and gains 0.78 e), Zn with 3 O has 16% (and gains 0.31 e)", "closest_of_those_metals": "Sn–Zn at 2.73 Å, against 3.30 in the perfect film"}}, "search": "12 relaxations at neighbouring places, 18 NEBs and 20 saddles", "ionising": "It can give electrons to the conduction band. In r²SCAN the lowest such way found has its top 0.19 eV over the start. That is only an upper bound, and has no rate, since the band lies well over its true edge at this k-point.", "hops": "None with a converged saddle and its electrons trapped all the way was found within about 3.5 eV, which doesn't show that there is none.", "notes": ["The search went on past any minimum in which its electrons stayed on the same two metals, or in the same lone pair of a Sn, Sb or Ge, and counted that as its own site."]}], "note_on_the_runs": "A run of rough relaxations has up to four, with the time of all and the steps of the longest.", "run_times": ["rough r²SCAN relaxations of a search, in our DFT code, 6 runs (164 atoms): 480 to 1,374 s each on 4 vCPUs (AMD EPYC, Intel Xeon).", "rough r²SCAN bands, with their saddles and descents, in our DFT code, 41 runs (164 atoms): 187 to 5,340 s each on 4 vCPUs (AMD EPYC, Intel Xeon).", "r²SCAN saddle search and single point, in our DFT code, 4 runs (164 atoms): 426 to 812 s each on 8 vCPUs (Intel Xeon).", "single points in HSE06, DD-PBE0, HISS, with the search for lower states, in our DFT code, 6 runs (164 atoms): 733 to 1,094 s each on 16 vCPUs (AMD EPYC, Intel Xeon).", "HSE06 saddle search and single point, in our DFT code, 3 runs (164 atoms): 951 to 2,088 s each on 16 vCPUs (AMD EPYC, Intel Xeon).", "r²SCAN relaxation and single point, in our DFT code, 3 runs (164 atoms): 187 to 356 s each on 8 vCPUs (AMD EPYC, Intel Xeon).", "HSE06 relaxation and single point, in our DFT code, 3 runs (164 atoms): 419 to 633 s each on 16 vCPUs (AMD EPYC, Intel Xeon).", "the whole cell's rough r²SCAN force constants, by finite differences, in our DFT code, 4 runs (164 atoms): 160 to 187 s each on one H100."]}